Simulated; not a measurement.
{"formula": "SrAu6Sn2", "space_group": "P4/mmm", "property": "Bader charges", "method": {"name": "r²SCAN, with Bader's analysis of the density", "program": "our DFT code", "known_error": "In our tests on over 100 crystals, our DFT code's and VASP's mean charges of an element differed by 0.01 e in the median, and by about 0.3 e at most, in perchlorates, where our DFT code's match a calculation with all the electrons."}, "notes": ["Sites are numbered by element in the order of the structure's list, and are given only where an element's atoms differ by 0.05 e or more.", "A Bader charge is not an oxidation state: in a salt it's usually smaller, and in an alloy it also counts how the atoms share the space.", "Our own script averages the atoms' charges, and gives any maximum of the density on a bond between two like atoms of a non-metal or metalloid to those atoms.", "Electrons between the atoms, as in an electride, count as an atom's unless the density has a maximum there.", "The values leave out spin–orbit coupling."], "values": {"mean_charges_e": {"Sr": 1.48, "Au": -0.34, "Sn": 0.29}, "charges_of_unlike_sites_e": {"Au1": -0.09, "Au2": -0.17, "Au3": -0.45}, "mean_basin_volumes_Å3": {"Sr": 20.6, "Au": 21.8, "Sn": 23.6}}, "structure": {"cell": {"a": 4.796, "c": 8.635}, "sites": [["Sr", "1a", 0, 0, 0], ["Au", "1b", 0, 0, 0.5], ["Au", "1d", 0.5, 0.5, 0.5], ["Au", "4i", 0, 0.5, 0.3127], ["Sn", "2h", 0.5, 0.5, 0.1639]], "relaxed_in": "r²SCAN", "starting_structure": "a guess, made by putting other elements into a known structure and scaling its cell"}, "ground_state": {"method": "r²SCAN", "program": "our DFT code", "energy_above_hull_meV_per_atom": 83, "magnetic_order": "none"}, "run_times": {"this_property": ["Our DFT code, r²SCAN single point with Bader charges (9 atoms, 432 k-points): 22 s on 4 vCPUs (AMD EPYC)."]}}